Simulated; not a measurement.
{"series": "Solutes and the host's own atoms diffusing along the Σ9 (221)[1-10] symmetric tilt boundary of Ni (fcc)", "what_changes": "the moving element", "about": "These values are gathered from the members' own records, and the series may have further members that aren't given here. A pair of members is compared in the methods that have both. The methods disagree on it if two put it in opposite orders, each by more than any stated margin, and it's otherwise too close to tell if one is within that margin. Signs are counted likewise. A percentage is null where the mean size is within the margin. Agreement between methods doesn't show that they're right.", "quantities": [{"quantity": "activation energy in the easiest direction, in eV", "methods_and_checks": ["Each activation energy counts from the lowest state in its own cell, so a boundary that binds the mover can have a higher one than the crystal and still carry more. H, B, C, N and O were made to travel only as interstitials. This sort missed its lab check, of activation energies in metals. Differences between guests in one metal were off by 0.41 eV, or 148% of their measured size. Differences between metals' self-diffusion were off by 0.50 eV, or 54% of their measured size. Most guests' measurements are of the triple product, which includes segregation, and were compared with the route's top over the guest in the perfect crystal. The median of three of our higher-energy boundaries stood for a polycrystal. Each was taken in its easiest direction, though a real polycrystal needs the harder ones too."], "members": [{"member": "B"}, {"member": "P"}, {"member": "S"}, {"member": "Cr"}, {"member": "Ni's own atoms"}, {"member": "Cu"}, {"member": "Ag"}, {"member": "In"}, {"member": "Sn"}, {"member": "Au"}]}, {"quantity": "segregation energy of the lowest state, in eV (negative where it's bound)", "methods_and_checks": ["Each activation energy counts from the lowest state in its own cell, so a boundary that binds the mover can have a higher one than the crystal and still carry more. H, B, C, N and O were made to travel only as interstitials. This sort missed its lab check, of activation energies in metals. Differences between guests in one metal were off by 0.41 eV, or 148% of their measured size. Differences between metals' self-diffusion were off by 0.50 eV, or 54% of their measured size. Most guests' measurements are of the triple product, which includes segregation, and were compared with the route's top over the guest in the perfect crystal. The median of three of our higher-energy boundaries stood for a polycrystal. Each was taken in its easiest direction, though a real polycrystal needs the harder ones too."], "members": [{"member": "B"}, {"member": "P"}, {"member": "S"}, {"member": "Cr"}, {"member": "Cu"}, {"member": "Ag"}, {"member": "In"}, {"member": "Sn"}, {"member": "Au"}]}, {"quantity": "activation energy in the easiest direction less the perfect crystal's, in eV", "methods_and_checks": ["Each activation energy counts from the lowest state in its own cell, so a boundary that binds the mover can have a higher one than the crystal and still carry more. H, B, C, N and O were made to travel only as interstitials. This sort missed its lab check, of activation energies in metals. Differences between guests in one metal were off by 0.41 eV, or 148% of their measured size. Differences between metals' self-diffusion were off by 0.50 eV, or 54% of their measured size. Most guests' measurements are of the triple product, which includes segregation, and were compared with the route's top over the guest in the perfect crystal. The median of three of our higher-energy boundaries stood for a polycrystal. Each was taken in its easiest direction, though a real polycrystal needs the harder ones too."], "members": [{"member": "B"}, {"member": "P"}, {"member": "S"}, {"member": "Cr"}, {"member": "Ni's own atoms"}, {"member": "Cu"}, {"member": "Ag"}, {"member": "In"}, {"member": "Sn"}, {"member": "Au"}]}, {"quantity": "activation energy of that mover's dilute flux in the easiest direction less the perfect crystal's, in eV (with the segregation energy counted)", "methods_and_checks": ["Each activation energy counts from the lowest state in its own cell, so a boundary that binds the mover can have a higher one than the crystal and still carry more. H, B, C, N and O were made to travel only as interstitials. This sort missed its lab check, of activation energies in metals. Differences between guests in one metal were off by 0.41 eV, or 148% of their measured size. Differences between metals' self-diffusion were off by 0.50 eV, or 54% of their measured size. Most guests' measurements are of the triple product, which includes segregation, and were compared with the route's top over the guest in the perfect crystal. The median of three of our higher-energy boundaries stood for a polycrystal. Each was taken in its easiest direction, though a real polycrystal needs the harder ones too."], "members": [{"member": "B"}, {"member": "P"}, {"member": "S"}, {"member": "Cr"}, {"member": "Cu"}, {"member": "Ag"}, {"member": "In"}, {"member": "Sn"}, {"member": "Au"}]}]}